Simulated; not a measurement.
{"series": "Single impacts of Ar on α-quartz SiO₂(0001) with 9.7 geminal silanols per nm², after adding 2.8 HCl per nm², along the normal, aimed at a point 0.1 Å from the highest Si atom", "what_changes": "the impact's energy", "about": "These values are gathered from the members' own records, and the series may have further members that aren't given here. A pair of members is compared in the methods that have both. The methods disagree on it if two put it in opposite orders, each by more than any stated margin, and it's otherwise too close to tell if one is within that margin. Signs are counted likewise. A percentage is null where the mean size is within the margin. Agreement between methods doesn't show that they're right.", "quantities": [{"quantity": "the share of its energy that the projectile takes away, in %", "methods_and_checks": ["Each value is from one trajectory of a neutral atom into a slab at rest, by Born–Oppenheimer dynamics in VASP in the functional that is named. It hasn't been checked against measurements. The periodic cells are small, which can change what leaves and the damage. Such cells were tested against much larger ones with Ar, on a learned potential. Where either cell lost an atom off its top, both lost as many in about 70%. The counts of broken bonds differed by 28% of their mean. Bonds are judged by distance."], "members": [{"member": "25 eV", "note": "In r²SCAN: The Ar is reflected, and keeps 1.18 eV (4.7% of its energy). Nothing else leaves within 415 fs. Once relaxed, atoms of the slab that have moved by over 1 Å: 1 Si, 2 Cl, 2 O and 6 H (the deepest began 1.2 Å beneath the host's top). The furthest move is 3.80 Å. Bonds between its remaining atoms that are broken: 1 Si–O, 1 O–H and 1 Cl–H. New ones: 2 Si–O and 2 O–H (1.03 to 1.86 Å). Its own record lists a doubt.", "r²SCAN": 4.7}, {"member": "50 eV", "note": "In r²SCAN: The Ar is reflected, and keeps 1.72 eV (3.4% of its energy). Knocked clear, but too slow to get away: HCl (loose before the impact). Once relaxed, atoms of the slab that have moved by over 1 Å: 2 Si, 2 Cl, 4 O and 6 H (the deepest began 3.0 Å beneath the host's top), of which 2 took a like atom's place (2 with no change of bonds, as when a group turns). The furthest move is 3.26 Å. Bonds between its remaining atoms that are broken: 2 Si–O and 1 O–H. New ones: 2 Si–O and 1 O–H (0.97 to 1.66 Å). Still in the cell, but no longer within a bond's length of the slab: H₂O. Its own record lists a doubt.", "r²SCAN": 3.4}]}, {"quantity": "the projectile's greatest depth beneath the host's highest atom, in Å", "methods_and_checks": ["Each value is from one trajectory of a neutral atom into a slab at rest, by Born–Oppenheimer dynamics in VASP in the functional that is named. It hasn't been checked against measurements."], "members": [{"member": "25 eV", "note": "Its own record lists a doubt.", "r²SCAN": -0.2}, {"member": "50 eV", "note": "Its own record lists a doubt.", "r²SCAN": 0.09}]}, {"quantity": "the greatest kinetic energy of any of the slab's atoms, in eV", "methods_and_checks": ["Each value is from one trajectory of a neutral atom into a slab at rest, by Born–Oppenheimer dynamics in VASP in the functional that is named. It hasn't been checked against measurements."], "members": [{"member": "25 eV", "note": "Its own record lists a doubt.", "r²SCAN": 7.0}, {"member": "50 eV", "note": "Its own record lists a doubt.", "r²SCAN": 11.58}]}, {"quantity": "the potential energy at the step with the greatest force on the projectile, in eV", "methods_and_checks": ["Single points in VASP on structures from one r²SCAN trajectory for each member, counted from the slab at rest and the projectile far away. All the methods share those structures, and what an impact leaves is partly chance, so their agreement doesn't make a jump between members a trend. No such energy has been checked against a measurement."], "members": [{"member": "25 eV", "note": "Its own record lists a doubt.", "r²SCAN": 9.04, "r²SCAN+rVV10": 8.84, "PBEsol": 8.63, "RPBE": 9.79}, {"member": "50 eV", "note": "Its own record lists a doubt.", "r²SCAN": 19.9, "r²SCAN+rVV10": 19.71, "PBEsol": 19.25, "RPBE": 20.7}], "agreement": {"margin": 0.2, "all methods": {"on_each_member's_sign": {"agree": 2, "disagree": 0}, "on_each_pair's_order": {"agree": 1, "disagree": 0}}, "r²SCAN+rVV10 against r²SCAN": {"on_each_member's_sign": {"agree": 2, "disagree": 0}, "on_each_pair's_order": {"agree": 1, "disagree": 0}, "mean_difference": -0.195, "mean_absolute_difference_as_percent_of_the_mean_size": 1.3, "mean_absolute_difference_in_changes_between_members_as_percent_of_their_mean_size": 0.1}, "PBEsol against r²SCAN": {"on_each_member's_sign": {"agree": 2, "disagree": 0}, "on_each_pair's_order": {"agree": 1, "disagree": 0}, "mean_difference": -0.53, "mean_absolute_difference_as_percent_of_the_mean_size": 3.7, "mean_absolute_difference_in_changes_between_members_as_percent_of_their_mean_size": 2.2}, "RPBE against r²SCAN": {"on_each_member's_sign": {"agree": 2, "disagree": 0}, "on_each_pair's_order": {"agree": 1, "disagree": 0}, "mean_difference": 0.775, "mean_absolute_difference_as_percent_of_the_mean_size": 5.4, "mean_absolute_difference_in_changes_between_members_as_percent_of_their_mean_size": 0.5}}}]}